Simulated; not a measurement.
{"film": "amorphous InGaZnO₄ of low density (4.75 g/cm³)", "defect": "an added N₂ molecule", "method": "Plane-wave PAW DFT in our DFT code, at the one k-point (¼, ¼, ¼) and at the film's own fixed lattice. r²SCAN found the structures, with the middle of a smooth cutoff at 330 eV in the searches and then at 540 eV. HSE06, DD-PBE0 and HISS are single points at those structures, at 510 eV. DD-PBE0 has 1/ε∞ = 0.337 of exact exchange, by the film's calculated ε∞, and HISS is a double range-separated hybrid. An even number of electrons was relaxed without spin, and then tested for a lower magnetic state in r²SCAN, but not in the hybrids. \"HSE06, relaxed\" is no single point, but has each structure converged again in HSE06. At each charge DFT relaxed starting structures about the site. Where a first round of those gave a form of the wanted sort, with an even number of electrons, a learned potential proposed more. The lowest form of that sort was taken, which needn't be the lowest in the cell. Where hops were searched, it then settled, step by step, into any lower minimum that it reaches with its charge kept, either over less than 0.2 eV or, if that minimum is no hop away, by a way no higher than its lowest hop. The film wasn't annealed about it. Only whole, neutral N₂ was searched. The first starts lay within about 3.5 Å of the chosen O, and were followed wherever they relaxed to. No dispersion correction was added, which would lower a molecule's energy in the film. Its turning and rattling are treated as harmonic vibrations, which is crude in a wide void. A hop moves the defect by over 1.5 Å, or changes which anions are bonded to each other. It keeps its charge all the way, and in r²SCAN has a barrier back of at least 0.15 eV. Ways on which the charge leaves for a band weren't aimed at, and don't count. A hop may only cross the void that it's in, and leaving that can take several times as much, so the lowest doesn't show how mobile it is. It starts beside its cell's widest void, so the barriers to leaving that are probably higher than those between narrower places. A hop's barrier is r²SCAN's highest saddle over the start, with no zero-point energy or correction for images. Where it has several, those within 0.1 eV of that one were tested too, and some lower ones, as where its prefactor is large. Its rate adds the waiting time over any of them that lengthens the wait by a quarter or more in some method. An untested one may still be the slowest. A rate is along that one way, and counts no time in any minimum but the start. A hop's end may fall further. A single hop may be undone, so these aren't the activation energies of diffusion. Rates are from harmonic transition-state theory with quantum modes and no thermal expansion, times Skodje and Truhlar's tunnelling factor for a parabolic barrier. A prefactor is one saddle's rate divided by exp(−barrier/kT), so it includes the zero-point energy, which the barrier leaves out. Every method's rate has r²SCAN's prefactor, in which any other mode within 15 cm⁻¹ of zero counts as 15. A hop is a site's lowest of its sort in r²SCAN, even where the defect would sooner ionise. A site has no value where none of that sort was converged, and may have none where its search suggests a lower one, so those that have one needn't be typical. Nor has it one in a method in which the hop is shallow, with a filled level at its start or a counted saddle over the conduction edge or within 0.3 eV of it. Of a site's hops that end with the same sort of bonds among anions, only the lowest counts, and none does where a lower way was left unjoined. Two sites that lead to one form and hop count once. Each quantity is over the sites that have it in all the methods shown, if there are at least four, and a method that lacks over a fifth of its sites isn't shown. Any groups are by the metals about the defect's anion at the start.", "film's_making": "The film is modelled by 8 cubic, periodic and stoichiometric cells of 168 atoms, with no surface and no hydrogen of their own. A learned potential cooled each from a melt, at 10 K/ps from 1,900 to 700 K, in a swollen box that it then released, which left it less dense, with wider voids. r²SCAN relaxed the cells to zero pressure, though a cube keeps a shear stress of about 1 GPa, and aged them: it put a vacancy (neutral, and +2) or a proton at each O, or a hydride beside each metal atom, relaxed, undid that and relaxed again, and kept any form that was over 0.04 eV lower with no O–O or metal–metal bond. A wider search can still find lower ones. A sputtered or ALD film isn't made so, and its structure may differ.", "known_errors": {"hops": "At 14 sites of seven such defects in two compositions, r²SCAN's search was repeated with about twice the starts and paths. Two, of F and Cl in an O's place, found lower starts and hadn't ended. Of the others' 14 lowest barriers, eight stayed within 0.05 eV, and six fell, by 3 to 23%, so a lower hop is often missed. Converged again in cells four times as large, in r²SCAN at the lower cutoff, 13 barriers moved by 0.06 eV (root mean square; 4% of their mean), and one of them by about 20%. Another, which moves 26 atoms, didn't converge there. At the same structures, 94 r²SCAN barriers, none of them O₂'s, differed in VASP by 0.05 eV (root mean square; 4% of their mean), and the oxide ion's by 9%. Against the RPA at the same structures, 131 barriers of F, Cl, N₂ and the oxide ion differed by 8% in r²SCAN, 4% in HSE06, 5% in DD-PBE0 and 14% in HISS (root mean squares, over their mean of 1.3 eV). These defects' prefactors weren't tested, and nor was the harmonic approximation."}, "lab_check": {"hops": "We know of no measured barrier or rate that is surely this defect's, so these values are unchecked."}, "density_g/cm³": 4.75, "sites": "8 in 8 cells, each an O that was chosen beside its cell's widest void", "sites_at_which_a_hop_was_found,_by_charge": {"0": 1}}